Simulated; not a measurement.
{"material": "R-3c RhF₃(10-14) on Pa-3 MgTe₂(110)", "family": "junctions of semiconductors and insulators", "design": {"substrate": "MgTe2", "film": "RhF3", "fit": 1}, "method": "One abrupt interface between two stoichiometric slabs in vacuum, at 0 K, with the film strained to the substrate. Indices are on the axes of each space group's standard setting. Each crystal was relaxed beforehand in r²SCAN+rVV10 in VASP. The learned potential PET-MAD ranked its faces and endings, and with D3 chose the arrangement, and but for magnetic metals and some other magnets set the film's thinning and inner displacements and each slab's far face, which DFT holds as they are. r²SCAN+rVV10 in our DFT code (PAW, 480 eV, dipole correction) relaxed up to 6 Å on each side of the interface, and the same atoms of each slab alone, for up to three pairs of endings. The values are those of the pair with the highest work of separation less the cost of its two cuts, which is the potential's less what the bare slabs gain in DFT. Band edges are those of the unstrained bulk crystals in HSE06, plus any spin–orbit shift from r²SCAN in VASP, lined up by the atoms' potentials in each slab's middle, and followed to the interface along any field there.", "check_against_measurements": {"summary": "The valence offsets were compared with published measurements on 103 pairs, whatever face was measured, and the conduction offsets on 40, many of them derived from measured gaps. They were 0.91 and 0.93 eV off (root mean square). Half of the valence offsets were within 0.38 eV, but 19 missed by over 1 eV, and the worst by 3.9 eV. Sorted afterwards, those with a face that is said to be made neutral by a partly filled plane, or with a warning of a field, did no better than predicting no change, and those with a gap of over 6 eV were about 1.2 eV off. The work and the dipole are unchecked. About a fifth of the library was added after this comparison: most of its magnets, ordered alloys and semimetals, every crystal of over 24 atoms, and those with Pr, Nd or a noble gas.", "properties": {"valence offset": {"bar": "missed, with a mean error in a change of 0.92 eV, against a bar of 0.35 and 1.76 for predicting no change", "least_change_taken_as_resolved": "0.95 eV"}, "conduction offset": {"bar": "missed, with a mean error in a change of 0.70 eV, against a bar of 0.35 and 1.42 for predicting no change", "least_change_taken_as_resolved": "0.95 eV"}}}, "known_limit": "Our DFT code often warns that a k-mesh, which is shifted off Γ, lacks the crystal's symmetry. For 107 bulk crystals with that warning, the HSE06 gaps were within 0.1 eV of VASP's. Its effect on the slabs is untested.", "warnings": ["Nothing tests how far the two crystals would react in time, or whether this interface could be grown. Other faces, endings or oxygen contents can give very different values."], "caution": "Some of these results are doubtful; see the notes after them.", "substrate": {"formula": "MgTe2", "space_group": "Pa-3", "lattice_lengths_A": [7.043, 7.043, 7.043], "face": "(110)", "cells_in_the_ending": 1, "outer_planes_before_relaxing": "Te, Mg₂Te₂ at 1.1 Å, Te₂ at 2.4 Å (the cut goes through a plane of Te₂, and leaves it partly filled, with Te)", "on_the_relaxed_bare_face": "each element's outermost atom lies at a depth of 0.0 Å for Te and 1.5 Å for Mg", "hse06_gap_eV": 1.74, "r2scan_rvv10_gap_without_spin_orbit_coupling_eV": 1.33, "spin_orbit_coupling_included": true, "bare_ionisation_energy_eV": 5.43, "bare_electron_affinity_eV": 3.69}, "film": {"formula": "RhF3", "space_group": "R-3c", "lattice_lengths_A": [4.837, 4.837, 13.542], "face": "(10-14)", "cells_in_the_ending": 1, "outer_planes_before_relaxing": "F, F at 0.9 Å, Rh₂F₂ at 1.8 Å, F₂ at 2.6 Å (the cut goes through a plane of F₂, and leaves it partly filled, with F)", "on_the_relaxed_bare_face": "each element's outermost atom lies at a depth of 0.0 Å for F and 1.7 Å for Rh", "note": "The lattice lengths are the unstrained crystal's, and the bare levels the strained film's.", "hse06_gap_eV": 3.2, "r2scan_rvv10_gap_without_spin_orbit_coupling_eV": 1.43, "spin_orbit_coupling_included": true, "bare_ionisation_energy_eV": 9.5, "bare_electron_affinity_eV": 6.3}, "fit": "2 cells of RhF₃(10-14) on 1 of MgTe₂(110), with [20-2-1] along [001], in 70.2 Å² and 198 atoms; the film is strained by +3.0% and −1.9% in the plane and −1.1% along its normal", "values": {"valence_offset_eV": -1.9, "conduction_offset_eV": -0.44, "work_of_separation_J_per_m2": 2.68, "shortest_distance_across_A": 1.85, "interface_dipole_eV": 2.17, "alignment": "staggered (type II), with the lower conduction edge in RhF₃ and the higher valence edge in MgTe₂"}, "standard_errors": {"work_of_separation_J_per_m2": 0.01, "valence_offset_eV": 0.22, "conduction_offset_eV": 0.22, "interface_dipole_eV": 0.33, "shortest_distance_across_A": 0.03}, "definitions": {"valence_offset_eV": "The film's valence edge less the substrate's.", "conduction_offset_eV": "The film's conduction edge less the substrate's.", "work_of_separation_J_per_m2": "The energy to part the interface into two relaxed slabs, with the film still strained.", "shortest_distance_across_A": "The shortest distance between an atom of the substrate and one of the film.", "interface_dipole_eV": "How far joining raises the film's levels against the substrate's, from where a common vacuum level puts them.", "standard_errors": "Rough allowances for tied endings, a field in a slab, charge in r²SCAN's bands or a semimetal's gap on the k-mesh. They aren't statistical, and leave out the method's own error."}, "search": ["the learned potential PET-MAD, with D3's dispersion, relaxed 64 placings of 3 pairs of endings, and has a work of separation of 2.70 J/m² for this one", "MgTe₂ ends, before relaxing and in one cell of its face, in Te, Mg₂Te₂ at 1.1 Å, Te₂ at 2.4 Å (the cut goes through a plane of Te₂, and leaves it partly filled, with Te)", "RhF₃ ends, before relaxing and in one cell of its face, in F, F at 0.9 Å, Rh₂F₂ at 1.8 Å, F₂ at 2.6 Å (the cut goes through a plane of F₂, and leaves it partly filled, with F)"], "other_endings": ["in the same DFT with RhF₃ ending in F₂, Rh₂F₂ at 1.8 Å, F₂ at 2.6 Å, which ranks 0.03 J/m² behind: valence offset −1.45 eV, conduction offset +0.01 eV, dipole +2.83 eV and work of separation 2.66 J/m², with a bare ionisation energy of 9.71 eV for RhF₃ and F–Mg nearest across (its joined cell's furthest atom, of F, moved 2.82 Å; less sure, for states deep in a bare slab's gap, a rearranged joined cell, a rearranged bare slab and the start of a reaction or of mixing)", "in the same DFT with RhF₃ ending in F₂, Rh₂F₂ at 0.9 Å, F₂ at 1.7 Å, F₂ at 2.6 Å, which ranks 0.13 J/m² behind: valence offset −1.60 eV, conduction offset −0.14 eV, dipole +1.86 eV and work of separation 2.42 J/m², with a bare ionisation energy of 8.89 eV for RhF₃ and F–Mg nearest across (its joined cell's furthest atom, of F, moved 2.68 Å; less sure, for next to no gap in the joined cell, a rearranged joined cell and the start of a reaction or of mixing)", "another pair of endings ties with the first, in this ranking or in the potential's alone, so its values could have come first"], "bonding": "shortest distance across 1.85 Å (F–Mg, the film's atom first); contacts within 1.17 times their covalent radii and 0.7 Å of both atoms' shortest: F–Mg 11.4 per nm² at 1.85–2.01 Å, Rh–Te 5.7 per nm² at 2.59–2.71 Å", "structure": {"cell_A": [[7.043, 0.0, 0.0], [0.0, 9.96, 0.0], [0.0, 0.0, 60.48]], "symbols": "Te Mg Mg Te Te Te Te Mg Mg Te Te Te Te Mg Mg Te Te Te Te Mg Mg Te Te Te Te Mg Mg Te Te Te Te Mg Mg Te Te Te Te Mg Mg Te Te Te Te Mg Mg Te Te Te Te Mg Mg Te Te Te F F Rh Rh F F F F F F Rh Rh F F F F F F Rh Rh F F F F F F Rh Rh F F F F F F Rh Rh F F F F F F Rh Rh F F F F F F Rh Rh F F F F F F Rh Rh F F F F F F Rh Rh F F F F F F Rh Rh F F F F F F Rh Rh F F F F F F Rh Rh F F F F F F Rh Rh F F F F F F Rh Rh F F F F F F Rh Rh F F F F F F Rh Rh F F F F F F Rh Rh F F F F F F Rh Rh F F F F", "substrate_atoms": 54, "positions_from_the_learned_potential_A": [[4.68, 4.92, 7.06], [6.94, 0.11, 8.69], [7.02, 5.01, 8.61], [2.59, 1.09, 8.21], [4.37, 8.89, 8.13], [2.85, 5.05, 9.16], [6.17, 2.6, 9.7], [3.57, 7.52, 10.63], [3.38, 2.48, 10.68], [6.23, 6.39, 10.89], [0.88, 8.56, 10.81], [0.77, 2.49, 11.95], [4.3, 0.02, 12.09], [0.0, 4.98, 13.24], [0.0, 0.0, 13.24], [2.72, 6.11, 13.24], [4.32, 3.85, 13.24], [2.72, 0.0, 14.37], [6.25, 7.47, 14.6], [3.52, 2.49, 15.73], [3.52, 7.47, 15.73], [6.25, 1.36, 15.73], [0.8, 3.62, 15.73], [0.8, 7.47, 16.86], [4.32, 4.98, 17.09], [0.0, 0.0, 18.22], [0.0, 4.98, 18.22], [2.72, 1.13, 18.22], [4.32, 8.83, 18.22], [2.72, 4.98, 19.35], [6.25, 2.49, 19.58], [3.52, 7.47, 20.71], [3.52, 2.49, 20.71], [6.25, 6.34, 20.71], [0.8, 8.6, 20.71], [0.8, 2.49, 21.84], [4.32, 0.0, 22.07], [0.0, 4.98, 23.2], [0.0, 0.0, 23.2], [2.72, 6.11, 23.2], [4.32, 3.85, 23.2], [2.71, 0.04, 24.41], [6.25, 7.54, 24.63], [3.03, 2.28, 26.31], [3.52, 7.44, 25.56], [6.05, 1.49, 25.54], [0.63, 3.92, 25.83], [0.95, 6.79, 26.69], [4.29, 4.83, 26.72], [0.24, 2.07, 29.73], [0.18, 7.09, 29.91], [0.92, 0.41, 27.28], [3.86, 0.39, 28.7], [4.04, 5.85, 29.21], [4.65, 3.69, 53.42], [1.89, 2.93, 52.7], [4.8, 4.37, 51.69], [1.3, 4.36, 51.66], [6.57, 3.49, 51.7], [3.05, 0.28, 51.8], [0.57, 1.08, 50.79], [4.14, 2.72, 50.83], [5.18, 0.27, 49.89], [1.68, 3.56, 49.92], [0.96, 1.91, 49.05], [4.49, 1.91, 49.04], [2.72, 1.04, 49.08], [6.25, 2.79, 49.03], [3.78, 3.57, 48.19], [0.27, 0.27, 48.19], [1.35, 2.75, 47.29], [4.86, 1.07, 47.29], [4.16, 4.4, 46.44], [0.64, 4.4, 46.44], [5.93, 3.53, 46.45], [2.4, 0.29, 46.44], [6.98, 1.08, 45.6], [3.47, 2.75, 45.59], [4.55, 0.26, 44.68], [1.01, 3.56, 44.69], [0.32, 1.91, 43.84], [3.84, 1.91, 43.84], [2.08, 1.04, 43.84], [5.6, 2.78, 43.83], [3.13, 3.57, 42.99], [6.66, 0.26, 42.99], [0.7, 2.75, 42.08], [4.21, 1.07, 42.08], [3.51, 4.4, 41.23], [7.03, 4.4, 41.23], [5.28, 3.53, 41.24], [1.75, 0.29, 41.23], [6.32, 1.08, 40.39], [2.81, 2.75, 40.39], [3.9, 0.26, 39.48], [0.36, 3.56, 39.48], [6.71, 1.91, 38.63], [3.19, 1.91, 38.63], [1.43, 1.04, 38.64], [4.94, 2.78, 38.63], [2.48, 3.57, 37.79], [6.01, 0.26, 37.78], [0.05, 2.75, 36.87], [3.55, 1.07, 36.88], [2.86, 4.4, 36.03], [6.38, 4.4, 36.03], [4.62, 3.53, 36.03], [1.1, 0.29, 36.02], [5.67, 1.08, 35.18], [2.16, 2.75, 35.18], [3.26, 0.27, 34.28], [6.76, 3.53, 34.28], [6.08, 1.88, 33.4], [2.54, 1.92, 33.43], [0.79, 1.0, 33.35], [4.32, 2.78, 33.44], [1.77, 3.47, 32.47], [5.35, 0.33, 32.38], [6.58, 2.6, 31.52], [2.92, 1.15, 31.63], [2.44, 4.44, 30.69], [5.72, 4.42, 30.62], [4.09, 3.41, 30.94], [0.55, 0.34, 30.47], [1.86, 2.98, 29.48], [6.07, 3.3, 29.0], [4.65, 8.67, 53.42], [1.89, 7.91, 52.7], [4.8, 9.35, 51.69], [1.3, 9.34, 51.66], [6.57, 8.47, 51.7], [3.05, 5.26, 51.8], [0.57, 6.06, 50.79], [4.14, 7.7, 50.83], [5.18, 5.25, 49.89], [1.68, 8.55, 49.92], [0.96, 6.89, 49.05], [4.49, 6.89, 49.04], [2.72, 6.02, 49.08], [6.25, 7.77, 49.03], [3.78, 8.55, 48.19], [0.27, 5.25, 48.19], [1.35, 7.73, 47.29], [4.86, 6.05, 47.29], [4.16, 9.38, 46.44], [0.64, 9.38, 46.44], [5.93, 8.51, 46.45], [2.4, 5.27, 46.44], [6.98, 6.06, 45.6], [3.47, 7.73, 45.59], [4.55, 5.24, 44.68], [1.01, 8.54, 44.69], [0.32, 6.89, 43.84], [3.84, 6.89, 43.84], [2.08, 6.02, 43.84], [5.6, 7.76, 43.83], [3.13, 8.55, 42.99], [6.66, 5.24, 42.99], [0.7, 7.73, 42.08], [4.21, 6.05, 42.08], [3.51, 9.38, 41.23], [7.03, 9.38, 41.23], [5.28, 8.51, 41.24], [1.75, 5.27, 41.23], [6.32, 6.06, 40.39], [2.81, 7.73, 40.39], [3.9, 5.24, 39.48], [0.36, 8.54, 39.48], [6.71, 6.89, 38.63], [3.19, 6.89, 38.63], [1.43, 6.02, 38.64], [4.94, 7.76, 38.63], [2.48, 8.55, 37.79], [6.01, 5.24, 37.78], [0.05, 7.73, 36.87], [3.55, 6.05, 36.88], [2.86, 9.38, 36.03], [6.38, 9.38, 36.03], [4.62, 8.51, 36.03], [1.1, 5.27, 36.02], [5.67, 6.06, 35.18], [2.16, 7.73, 35.18], [3.27, 5.25, 34.29], [6.75, 8.51, 34.27], [6.08, 6.84, 33.42], [2.55, 6.9, 33.45], [0.8, 5.98, 33.36], [4.33, 7.75, 33.45], [1.79, 8.47, 32.51], [5.39, 5.26, 32.4], [6.53, 7.58, 31.61], [2.95, 6.09, 31.7], [2.4, 9.44, 30.7], [5.68, 9.48, 30.58], [4.06, 8.47, 30.95], [0.57, 5.29, 30.3], [1.85, 7.85, 29.63], [6.09, 8.27, 29.02]], "relaxed_positions_A": [[4.68, 4.92, 7.06], [6.94, 0.11, 8.69], [7.02, 5.01, 8.61], [2.59, 1.09, 8.21], [4.37, 8.89, 8.13], [2.85, 5.05, 9.16], [6.17, 2.6, 9.7], [3.57, 7.52, 10.63], [3.38, 2.48, 10.68], [6.23, 6.39, 10.89], [0.88, 8.56, 10.81], [0.77, 2.49, 11.95], [4.3, 0.02, 12.09], [0.0, 4.98, 13.24], [0.0, 0.0, 13.24], [2.72, 6.11, 13.24], [4.32, 3.85, 13.24], [2.72, 0.0, 14.37], [6.25, 7.47, 14.6], [3.52, 2.49, 15.73], [3.52, 7.47, 15.73], [6.25, 1.36, 15.73], [0.8, 3.62, 15.73], [0.8, 7.47, 16.86], [4.32, 4.98, 17.09], [0.0, 0.0, 18.22], [0.0, 4.98, 18.22], [2.72, 1.13, 18.22], [4.32, 8.83, 18.22], [2.72, 4.98, 19.35], [6.25, 2.49, 19.58], [3.52, 7.47, 20.71], [3.52, 2.49, 20.71], [6.25, 6.34, 20.71], [0.8, 8.6, 20.71], [0.8, 2.49, 21.84], [4.32, 0.0, 22.07], [0.0, 4.98, 23.2], [0.0, 0.0, 23.2], [2.72, 6.11, 23.2], [4.32, 3.85, 23.2], [2.74, 0.02, 24.4], [6.32, 7.51, 24.65], [2.99, 2.31, 26.22], [3.58, 7.41, 25.54], [6.06, 1.44, 25.59], [0.58, 3.93, 25.85], [1.02, 6.78, 26.71], [4.36, 4.81, 26.76], [0.19, 2.1, 29.74], [0.16, 7.11, 29.84], [0.92, 0.38, 27.32], [3.89, 0.54, 28.82], [3.98, 5.88, 29.18], [4.62, 3.71, 53.4], [1.87, 2.95, 52.69], [4.77, 4.39, 51.68], [1.28, 4.38, 51.65], [6.55, 3.51, 51.68], [3.03, 0.3, 51.79], [0.55, 1.1, 50.78], [4.11, 2.74, 50.82], [5.16, 0.29, 49.88], [1.66, 3.58, 49.9], [0.94, 1.93, 49.04], [4.47, 1.93, 49.03], [2.7, 1.06, 49.07], [6.22, 2.81, 49.01], [3.75, 3.59, 48.18], [0.25, 0.29, 48.18], [1.33, 2.77, 47.27], [4.84, 1.09, 47.27], [4.14, 4.42, 46.42], [0.62, 4.42, 46.43], [5.9, 3.55, 46.43], [2.38, 0.31, 46.42], [6.95, 1.1, 45.58], [3.44, 2.77, 45.58], [4.53, 0.28, 44.67], [0.99, 3.58, 44.67], [0.29, 1.93, 43.82], [3.82, 1.93, 43.82], [2.06, 1.06, 43.83], [5.57, 2.8, 43.82], [3.11, 3.59, 42.98], [6.64, 0.28, 42.98], [0.68, 2.77, 42.06], [4.18, 1.09, 42.07], [3.49, 4.42, 41.22], [7.01, 4.42, 41.22], [5.25, 3.55, 41.23], [1.73, 0.31, 41.21], [6.3, 1.1, 40.37], [2.79, 2.77, 40.37], [3.87, 0.28, 39.46], [0.34, 3.58, 39.46], [6.68, 1.93, 38.61], [3.16, 1.93, 38.62], [1.4, 1.06, 38.62], [4.92, 2.8, 38.61], [2.45, 3.59, 37.77], [5.99, 0.28, 37.77], [0.03, 2.77, 36.86], [3.53, 1.09, 36.86], [2.84, 4.42, 36.01], [6.36, 4.42, 36.01], [4.6, 3.55, 36.02], [1.07, 0.31, 36.01], [5.65, 1.1, 35.17], [2.14, 2.77, 35.17], [3.25, 0.28, 34.27], [6.75, 3.55, 34.27], [6.07, 1.89, 33.39], [2.53, 1.94, 33.42], [0.79, 1.02, 33.36], [4.31, 2.79, 33.45], [1.76, 3.49, 32.49], [5.36, 0.33, 32.42], [6.53, 2.62, 31.55], [2.95, 1.18, 31.66], [2.42, 4.47, 30.69], [5.67, 4.48, 30.63], [4.05, 3.45, 30.99], [0.53, 0.39, 30.52], [1.83, 2.99, 29.52], [6.03, 3.36, 29.02], [4.62, 8.69, 53.4], [1.87, 7.93, 52.69], [4.77, 9.37, 51.68], [1.28, 9.36, 51.65], [6.55, 8.49, 51.68], [3.03, 5.28, 51.79], [0.55, 6.08, 50.78], [4.11, 7.72, 50.82], [5.16, 5.27, 49.88], [1.66, 8.56, 49.9], [0.94, 6.91, 49.04], [4.47, 6.91, 49.03], [2.7, 6.04, 49.07], [6.22, 7.79, 49.01], [3.75, 8.57, 48.18], [0.25, 5.27, 48.18], [1.33, 7.75, 47.27], [4.84, 6.07, 47.27], [4.14, 9.4, 46.42], [0.62, 9.4, 46.43], [5.9, 8.53, 46.43], [2.38, 5.29, 46.42], [6.95, 6.08, 45.58], [3.44, 7.75, 45.58], [4.53, 5.26, 44.67], [0.99, 8.56, 44.67], [0.29, 6.91, 43.82], [3.82, 6.91, 43.82], [2.06, 6.04, 43.83], [5.57, 7.78, 43.82], [3.11, 8.57, 42.98], [6.64, 5.26, 42.98], [0.68, 7.75, 42.06], [4.18, 6.07, 42.07], [3.49, 9.4, 41.22], [7.01, 9.4, 41.22], [5.25, 8.53, 41.23], [1.73, 5.29, 41.21], [6.3, 6.08, 40.37], [2.79, 7.75, 40.37], [3.87, 5.26, 39.46], [0.34, 8.56, 39.46], [6.68, 6.91, 38.61], [3.16, 6.91, 38.62], [1.4, 6.04, 38.62], [4.92, 7.78, 38.61], [2.45, 8.57, 37.77], [5.99, 5.26, 37.77], [0.03, 7.75, 36.86], [3.53, 6.07, 36.86], [2.84, 9.4, 36.01], [6.36, 9.4, 36.01], [4.6, 8.53, 36.02], [1.07, 5.29, 36.01], [5.65, 6.08, 35.17], [2.14, 7.75, 35.17], [3.25, 5.26, 34.27], [6.75, 8.54, 34.26], [6.08, 6.86, 33.41], [2.54, 6.92, 33.44], [0.8, 6.0, 33.35], [4.32, 7.77, 33.46], [1.79, 8.49, 32.52], [5.39, 5.27, 32.46], [6.52, 7.59, 31.59], [2.97, 6.11, 31.71], [2.4, 9.49, 30.72], [5.66, 9.5, 30.6], [4.05, 8.46, 30.98], [0.53, 5.32, 30.3], [1.83, 7.89, 29.68], [6.03, 8.31, 29.02]], "largest_force_eV_per_A": 0.028}, "notes_on_the_results": {"warnings": ["MgTe₂'s bare levels, and so the dipole, are those of its partly filled plane, and may be far from a real surface's. So may the line-up, where the crystals hardly bond.", "The slab of RhF₃ carries a field, by which its levels are put 0.27 eV lower at the interface than in its middle. The values are less sure for that.", "Alone, the slab of RhF₃ has states deep in its gap, as a face that isn't fully reconstructed does. Its bare levels, the dipole and the work may therefore be far from a real surface's, and so may the line-up where the crystals hardly bond.", "The joined cell has rearranged, moving an atom of Mg in MgTe₂ by 2.7 Å, and another search could end elsewhere.", "The crystals have begun to react or mix, and the values include that. These atoms have lost at least half of their shortest bonds to their own crystal, and are bonded to the other: 2 Mg of MgTe₂ (from Te to F)."]}, "run_times": ["structure search with the learned potential PET-MAD and D3 (198 atoms): 970 s on 16 vCPUs (AMD EPYC).", "r²SCAN+rVV10 potentials and edges of a bulk crystal in our DFT code, 2 runs (8 to 12 atoms): 4 to 6 s each on 16 vCPUs (AMD EPYC).", "HSE06 band edges of a bulk crystal in our DFT code, 2 runs (8 to 12 atoms): 6 to 18 s each on 16 vCPUs (AMD EPYC).", "r²SCAN+rVV10 relaxation of a slab in our DFT code, 7 runs (54 to 198 atoms): 37 to 547 s each on 16 vCPUs (AMD EPYC, Intel Xeon).", "r²SCAN+rVV10 single point of a slab in our DFT code, 7 runs (54 to 198 atoms): 67 to 477 s each on 16 vCPUs (Intel Xeon)."]}